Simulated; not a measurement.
{"title": "A surface atom desorbs with its end groups (the surface: bare monoclinic ZrO₂(001); the earlier steps: 4 × HBr on one Zr; what leaves with it: Br₄; the atom: Zr)", "sort": "a surface atom desorbs with its end groups", "series": [{"series": "A surface atom desorbs with its end groups (the earlier steps: 4 × HBr on one cation; what leaves with it: Br₄)", "what_changes": "the surface and its site", "here": "bare monoclinic ZrO₂(001); Zr"}, {"series": "A surface atom desorbs with its end groups (the surface: bare monoclinic ZrO₂(001); the earlier steps: 4 × HX on one Zr; what leaves with it: X₄; the atom: Zr)", "what_changes": "the halogen X", "here": "Br"}], "method": "The structures were to be converged with r²SCAN+rVV10 on a slab, in the DFT code, after any search for them with a learned potential.", "no_result": "The step wasn't searched, since the product of the earlier step *ZrBr₂ + *O + HBr(g) → *ZrBr₂–Br + *O–H rearranged as it relaxed. ", "run_times": ["search for the lowest product with the learned potential PET-MAD and D3(BJ), 4 runs (98 to 102 atoms): 342 to 518 s each on 16 vCPUs (AMD EPYC).", "r²SCAN+rVV10 relaxation, with the learned potential PET-MAD choosing the steps, 9 runs (96 to 102 atoms): 40 to 241 s each on 16 vCPUs (AMD EPYC, Intel Xeon).", "r²SCAN+rVV10 single point, with a search for lower electronic states, 9 runs (96 to 102 atoms): 55 to 139 s each on 16 vCPUs (AMD EPYC, Intel Xeon).", "r²SCAN+rVV10 relaxation of a molecule in the DFT code, with the learned potential PET-MAD choosing the steps (2 atoms): 13 s on 8 vCPUs (AMD EPYC).", "r²SCAN+rVV10 single point of a molecule in the DFT code, with a search for lower electronic states (2 atoms): 16 s on 8 vCPUs (AMD EPYC)."]}